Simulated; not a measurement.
{"series": "The cleavage of fcc Cu, with Zn on Cu sites, 1 in 4 cells", "what_changes": "the plane", "about": "These values are gathered from the members' own records, and the series may have further members that aren't given here. A pair of members is compared in the methods that have both. The methods disagree on it if two put it in opposite orders, each by more than any stated margin, and it's otherwise too close to tell if one is within that margin. Signs are counted likewise. A percentage is null where the mean size is within the margin. Agreement between methods doesn't show that they're right.", "quantities": [{"quantity": "the change in the relaxed work of separation, in eV for each guest", "methods_and_checks": ["The work of separation is the energy to part the crystal at a cut, per unit area, and so is the sum of the two new faces' energies. The rigid one moves the two sides apart with no atom relaxed, and the traction is its slope with the opening. The relaxed work's change for each guest is the guest's energy on the new face less that in the crystal, which is the segregation energy in Rice and Wang's theory of embrittlement. A negative one weakens the crystal. The number of guests is fixed, as in a fast fracture, and every cell is neutral. r²SCAN relaxed a member in VASP 6.6.1 (a patched build), and any other functional is a single point on its structures, strained to its own lattice but for HSE06 and r²SCAN+rVV10. On the cases calculated so far, the main method missed its check against published measurements, most of them taken from abstracts or at second hand: against solutes' measured enthalpies of segregation to elements' surfaces, the sign was right in 63 of 69. The size was off by 85% (0.33 eV) at the median of 30, and typically 1.7 times the measured one, and the order was right in 87% of the pairs whose measurements differ by over 30%."], "members": [{"member": "(1 1 1)", "r2SCAN": -0.28, "PBEsol": -0.28, "RPBE": -0.22, "r2SCAN+rVV10": -0.29}, {"member": "(1 0 0)", "r2SCAN": -0.29, "PBEsol": -0.29, "RPBE": -0.23, "r2SCAN+rVV10": -0.31}], "agreement": {"margin": 0.03, "all methods": {"on_each_member's_sign": {"agree": 2, "disagree": 0}, "on_each_pair's_order": {"agree": 0, "disagree": 0, "too_close_to_tell": 1}}, "PBEsol against r2SCAN": {"on_each_member's_sign": {"agree": 2, "disagree": 0}, "on_each_pair's_order": {"agree": 0, "disagree": 0, "too_close_to_tell": 1}, "mean_difference": 0.0, "mean_absolute_difference_as_percent_of_the_mean_size": 0.0, "mean_absolute_difference_in_changes_between_members_as_percent_of_their_mean_size": null}, "RPBE against r2SCAN": {"on_each_member's_sign": {"agree": 2, "disagree": 0}, "on_each_pair's_order": {"agree": 0, "disagree": 0, "too_close_to_tell": 1}, "mean_difference": 0.06, "mean_absolute_difference_as_percent_of_the_mean_size": 21.1, "mean_absolute_difference_in_changes_between_members_as_percent_of_their_mean_size": null}, "r2SCAN+rVV10 against r2SCAN": {"on_each_member's_sign": {"agree": 2, "disagree": 0}, "on_each_pair's_order": {"agree": 0, "disagree": 0, "too_close_to_tell": 1}, "mean_difference": -0.015, "mean_absolute_difference_as_percent_of_the_mean_size": 5.3, "mean_absolute_difference_in_changes_between_members_as_percent_of_their_mean_size": null}}}, {"quantity": "the change in the peak of the rigid traction, in per cent", "methods_and_checks": ["The work of separation is the energy to part the crystal at a cut, per unit area, and so is the sum of the two new faces' energies. The rigid one moves the two sides apart with no atom relaxed, and the traction is its slope with the opening. The relaxed work's change for each guest is the guest's energy on the new face less that in the crystal, which is the segregation energy in Rice and Wang's theory of embrittlement. A negative one weakens the crystal. The number of guests is fixed, as in a fast fracture, and every cell is neutral. r²SCAN relaxed a member in VASP 6.6.1 (a patched build), and any other functional is a single point on its structures, strained to its own lattice but for HSE06 and r²SCAN+rVV10. On the cases calculated so far, the main method missed its check against published measurements, most of them taken from abstracts or at second hand: against solutes' measured enthalpies of segregation to elements' surfaces, the sign was right in 63 of 69. The size was off by 85% (0.33 eV) at the median of 30, and typically 1.7 times the measured one, and the order was right in 87% of the pairs whose measurements differ by over 30%."], "members": [{"member": "(1 1 1)", "r2SCAN": -5.8, "PBEsol": -6.2, "RPBE": -6.5, "r2SCAN+rVV10": -5.3}, {"member": "(1 0 0)", "r2SCAN": -5.3, "PBEsol": -5.7, "RPBE": -5.5, "r2SCAN+rVV10": -4.9}], "agreement": {"margin": 1.0, "all methods": {"on_each_member's_sign": {"agree": 2, "disagree": 0}, "on_each_pair's_order": {"agree": 0, "disagree": 0, "too_close_to_tell": 1}}, "PBEsol against r2SCAN": {"on_each_member's_sign": {"agree": 2, "disagree": 0}, "on_each_pair's_order": {"agree": 0, "disagree": 0, "too_close_to_tell": 1}, "mean_difference": -0.4, "mean_absolute_difference_as_percent_of_the_mean_size": 7.2, "mean_absolute_difference_in_changes_between_members_as_percent_of_their_mean_size": null}, "RPBE against r2SCAN": {"on_each_member's_sign": {"agree": 2, "disagree": 0}, "on_each_pair's_order": {"agree": 0, "disagree": 0, "too_close_to_tell": 1}, "mean_difference": -0.45, "mean_absolute_difference_as_percent_of_the_mean_size": 8.1, "mean_absolute_difference_in_changes_between_members_as_percent_of_their_mean_size": null}, "r2SCAN+rVV10 against r2SCAN": {"on_each_member's_sign": {"agree": 2, "disagree": 0}, "on_each_pair's_order": {"agree": 0, "disagree": 0, "too_close_to_tell": 1}, "mean_difference": 0.45, "mean_absolute_difference_as_percent_of_the_mean_size": 8.1, "mean_absolute_difference_in_changes_between_members_as_percent_of_their_mean_size": null}}}]}